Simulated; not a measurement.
{"material": "Immm Sr₂PdO₃(001) on P2₁/m PbTi₃O₇(100)", "family": "junctions of semiconductors and insulators", "design": {"substrate": "PbTi3O7", "film": "Sr2PdO3", "fit": 1}, "method": "One abrupt interface between two stoichiometric slabs in vacuum, at 0 K, with the film strained to the substrate. Indices are on the axes of each space group's standard setting. Each crystal was relaxed beforehand in r²SCAN+rVV10 in VASP. The learned potential PET-MAD ranked its faces and endings, and with D3 chose the arrangement, and but for magnetic metals and some other magnets set the film's thinning and inner displacements and each slab's far face, which DFT holds as they are. r²SCAN+rVV10 in our DFT code (PAW, 480 eV, dipole correction) relaxed up to 6 Å on each side of the interface, and the same atoms of each slab alone, for up to three pairs of endings. The values are those of the pair with the highest work of separation less the cost of its two cuts, which is the potential's less what the bare slabs gain in DFT. Band edges are those of the unstrained bulk crystals in HSE06, plus any spin–orbit shift from r²SCAN in VASP, lined up by the atoms' potentials in each slab's middle, and followed to the interface along any field there.", "check_against_measurements": {"summary": "The valence offsets were compared with published measurements on 103 pairs, whatever face was measured, and the conduction offsets on 40, many of them derived from measured gaps. They were 0.91 and 0.93 eV off (root mean square). Half of the valence offsets were within 0.38 eV, but 19 missed by over 1 eV, and the worst by 3.9 eV. Sorted afterwards, those with a face that is said to be made neutral by a partly filled plane, or with a warning of a field, did no better than predicting no change, and those with a gap of over 6 eV were about 1.2 eV off. The work and the dipole are unchecked. About a fifth of the library was added after this comparison: most of its magnets, ordered alloys and semimetals, every crystal of over 24 atoms, and those with Pr, Nd or a noble gas.", "properties": {"valence offset": {"bar": "missed, with a mean error in a change of 0.92 eV, against a bar of 0.35 and 1.76 for predicting no change", "least_change_taken_as_resolved": "0.95 eV"}, "conduction offset": {"bar": "missed, with a mean error in a change of 0.70 eV, against a bar of 0.35 and 1.42 for predicting no change", "least_change_taken_as_resolved": "0.95 eV"}}}, "known_limit": "Our DFT code often warns that a k-mesh, which is shifted off Γ, lacks the crystal's symmetry. For 107 bulk crystals with that warning, the HSE06 gaps were within 0.1 eV of VASP's. Its effect on the slabs is untested.", "warnings": ["Nothing tests how far the two crystals would react in time, or whether this interface could be grown. Other faces, endings or oxygen contents can give very different values."], "caution": "Some of these results are doubtful; see the notes after them.", "substrate": {"formula": "PbTi3O7", "space_group": "P2_1/m", "lattice_lengths_A": [6.585, 3.808, 10.722], "face": "(100)", "cells_in_the_ending": 1, "outer_planes_before_relaxing": "PbO, O at 1.0 Å, TiO₂ at 1.6 Å, Ti at 2.0 Å (the cut goes through a plane of Pb₂O, and leaves it partly filled, with PbO)", "on_the_relaxed_bare_face": "each element's outermost atom lies at a depth of 0.0 Å for Pb, 0.3 Å for O and 1.8 Å for Ti", "hse06_gap_eV": 3.29, "r2scan_rvv10_gap_without_spin_orbit_coupling_eV": 2.32, "spin_orbit_coupling_included": true, "bare_ionisation_energy_eV": 5.72, "bare_electron_affinity_eV": 2.44}, "film": {"formula": "Sr2PdO3", "space_group": "Immm", "lattice_lengths_A": [3.518, 3.992, 12.779], "face": "(001)", "cells_in_the_ending": 1, "outer_planes_before_relaxing": "SrO, PdO at 2.0 Å", "on_the_relaxed_bare_face": "each element's outermost atom lies at a depth of 0.0 Å for O, 0.2 Å for Sr and 2.1 Å for Pd", "note": "The lattice lengths are the unstrained crystal's, and the bare levels the strained film's.", "hse06_gap_eV": 2.03, "r2scan_rvv10_gap_without_spin_orbit_coupling_eV": 0.57, "spin_orbit_coupling_included": true, "bare_ionisation_energy_eV": 3.78, "bare_electron_affinity_eV": 1.75}, "fit": "3 cells of Sr₂PdO₃(001) on 1 of PbTi₃O₇(100), with [010] along [010], in 40.8 Å² and 138 atoms; the film is strained by +1.6% and −4.6% in the plane and +1.4% along its normal", "values": {"valence_offset_eV": 1.39, "conduction_offset_eV": 0.13, "work_of_separation_J_per_m2": 0.85, "shortest_distance_across_A": 2.23, "interface_dipole_eV": -0.56, "alignment": "between types I and II, as the two conduction edges are nearly level"}, "standard_errors": {}, "definitions": {"valence_offset_eV": "The film's valence edge less the substrate's.", "conduction_offset_eV": "The film's conduction edge less the substrate's.", "work_of_separation_J_per_m2": "The energy to part the interface into two relaxed slabs, with the film still strained.", "shortest_distance_across_A": "The shortest distance between an atom of the substrate and one of the film.", "interface_dipole_eV": "How far joining raises the film's levels against the substrate's, from where a common vacuum level puts them."}, "search": ["the learned potential PET-MAD, with D3's dispersion, relaxed 32 placings, and has a work of separation of 0.94 J/m² for this one", "PbTi₃O₇ ends, before relaxing and in one cell of its face, in PbO, O at 1.0 Å, TiO₂ at 1.6 Å, Ti at 2.0 Å (the cut goes through a plane of Pb₂O, and leaves it partly filled, with PbO)", "Sr₂PdO₃ ends, before relaxing and in one cell of its face, in SrO, PdO at 2.0 Å"], "other_endings": [], "bonding": "shortest distance across 2.23 Å (O–Pb, the film's atom first); contacts within 1.17 times their covalent radii and 0.7 Å of both atoms' shortest: O–Pb 2.4 per nm² at 2.23 Å, Sr–O 4.9 per nm² at 2.42–2.77 Å", "structure": {"cell_A": [[3.808, 0.0, 0.0], [0.0, 10.722, 0.0], [0.0, 0.0, 60.48]], "symbols": "Pb O O O Ti O Ti O O Ti O O Ti O O Ti O Ti O O O Pb Pb O O O Ti O Ti O O Ti O O Ti O O Ti O Ti O O O Pb Pb O O O Ti O Ti O O Ti O O Ti O O Ti O Ti O O O Pb O Sr Pd O Sr O O Sr Pd O Sr O O Sr Pd O Sr O O Sr Pd O Sr O O Sr Pd O Sr O O Sr Pd O Sr O O Sr Pd O Sr O O Sr Pd O Sr O O Sr Pd O Sr O O Sr Pd O Sr O O Sr Pd O Sr O O Sr Pd O Sr O", "substrate_atoms": 66, "positions_from_the_learned_potential_A": [[2.68, 4.62, 7.89], [1.06, 6.36, 8.24], [0.9, 3.63, 8.9], [2.85, 0.63, 9.46], [2.87, 9.65, 9.7], [0.97, 9.14, 9.33], [0.98, 7.16, 9.79], [2.88, 7.55, 10.15], [0.95, 5.49, 10.78], [0.92, 3.53, 10.72], [2.83, 3.2, 10.86], [0.94, 1.58, 11.22], [2.84, 1.29, 11.36], [2.86, 9.93, 11.54], [0.96, 7.81, 12.09], [2.87, 8.14, 12.4], [2.86, 6.2, 12.74], [0.96, 5.78, 12.72], [0.94, 3.97, 12.75], [2.85, 1.45, 13.22], [2.86, 8.66, 14.08], [0.95, 0.26, 14.32], [2.86, 3.49, 14.41], [0.95, 5.81, 14.66], [0.95, 2.31, 15.45], [2.86, 10.49, 15.99], [2.86, 8.67, 16.02], [0.95, 8.26, 16.04], [0.95, 6.25, 16.37], [2.86, 6.67, 16.69], [0.95, 4.53, 17.19], [0.95, 2.54, 17.29], [2.86, 2.22, 17.45], [0.95, 0.59, 17.8], [2.86, 0.27, 17.96], [2.86, 9.01, 18.06], [0.95, 6.86, 18.56], [2.86, 7.28, 18.88], [2.86, 5.27, 19.21], [0.95, 4.86, 19.23], [0.95, 3.04, 19.26], [2.86, 0.5, 19.8], [2.86, 7.72, 20.6], [0.95, 10.04, 20.84], [2.86, 2.55, 20.93], [0.95, 4.88, 21.17], [0.95, 1.35, 22.03], [2.85, 9.57, 22.52], [2.86, 7.79, 22.53], [0.95, 7.33, 22.54], [0.95, 5.39, 22.84], [2.86, 5.71, 23.18], [0.95, 3.58, 23.72], [0.96, 1.52, 23.86], [2.86, 1.26, 24.04], [0.95, 10.34, 24.36], [2.86, 10.08, 24.57], [2.86, 8.05, 24.54], [0.95, 5.91, 25.04], [2.86, 6.28, 25.35], [2.86, 4.3, 25.99], [0.96, 3.84, 25.55], [0.96, 2.15, 25.83], [2.86, 10.13, 26.38], [2.86, 6.93, 26.95], [0.95, 8.63, 26.77], [2.87, 10.61, 52.59], [0.96, 1.61, 52.45], [2.87, 10.64, 50.52], [0.96, 10.33, 50.56], [0.96, 8.74, 48.62], [2.87, 10.59, 48.45], [0.96, 8.8, 46.14], [2.86, 10.53, 45.97], [0.96, 8.85, 44.06], [2.86, 8.56, 44.07], [2.87, 10.54, 42.15], [0.96, 8.8, 41.98], [2.86, 10.59, 39.66], [0.96, 1.6, 39.49], [2.86, 10.64, 37.58], [0.96, 10.35, 37.59], [0.96, 8.75, 35.67], [2.87, 10.59, 35.51], [0.96, 8.8, 33.17], [2.86, 10.55, 33.0], [0.96, 8.92, 31.1], [2.86, 8.61, 31.12], [2.86, 0.03, 29.02], [0.96, 1.76, 29.09], [2.87, 3.46, 52.59], [0.96, 5.18, 52.45], [2.87, 3.49, 50.52], [0.96, 3.18, 50.56], [0.96, 1.6, 48.62], [2.87, 3.44, 48.45], [0.96, 1.65, 46.14], [2.86, 3.38, 45.97], [0.96, 1.71, 44.06], [2.86, 1.42, 44.07], [2.87, 3.39, 42.15], [0.96, 1.65, 41.98], [2.86, 3.44, 39.66], [0.96, 5.17, 39.49], [2.86, 3.49, 37.58], [0.96, 3.2, 37.59], [0.96, 1.6, 35.67], [2.87, 3.44, 35.51], [0.96, 1.65, 33.2], [2.86, 3.37, 33.02], [0.96, 1.74, 31.11], [2.86, 1.42, 31.08], [2.86, 3.48, 28.99], [0.96, 5.22, 29.13], [2.87, 7.03, 52.59], [0.96, 8.76, 52.45], [2.87, 7.06, 50.52], [0.96, 6.75, 50.56], [0.96, 5.17, 48.62], [2.87, 7.02, 48.45], [0.96, 5.23, 46.14], [2.86, 6.96, 45.97], [0.96, 5.28, 44.06], [2.86, 4.99, 44.07], [2.87, 6.96, 42.15], [0.96, 5.23, 41.98], [2.86, 7.02, 39.66], [0.96, 8.75, 39.49], [2.86, 7.07, 37.58], [0.96, 6.78, 37.59], [0.96, 5.17, 35.67], [2.87, 7.01, 35.51], [0.96, 5.22, 33.23], [2.86, 6.97, 33.02], [0.96, 5.2, 31.17], [2.86, 4.92, 31.07], [2.86, 6.88, 29.35], [0.96, 8.93, 29.02]], "relaxed_positions_A": [[2.68, 4.62, 7.89], [1.06, 6.36, 8.24], [0.9, 3.63, 8.9], [2.85, 0.63, 9.46], [2.87, 9.65, 9.7], [0.97, 9.14, 9.33], [0.98, 7.16, 9.79], [2.88, 7.55, 10.15], [0.95, 5.49, 10.78], [0.92, 3.53, 10.72], [2.83, 3.2, 10.86], [0.94, 1.58, 11.22], [2.84, 1.29, 11.36], [2.86, 9.93, 11.54], [0.96, 7.81, 12.09], [2.87, 8.14, 12.4], [2.86, 6.2, 12.74], [0.96, 5.78, 12.72], [0.94, 3.97, 12.75], [2.85, 1.45, 13.22], [2.86, 8.66, 14.08], [0.95, 0.26, 14.32], [2.86, 3.49, 14.41], [0.95, 5.81, 14.66], [0.95, 2.31, 15.45], [2.86, 10.49, 15.99], [2.86, 8.67, 16.02], [0.95, 8.26, 16.04], [0.95, 6.25, 16.37], [2.86, 6.67, 16.69], [0.95, 4.53, 17.19], [0.95, 2.54, 17.29], [2.86, 2.22, 17.45], [0.95, 0.59, 17.8], [2.86, 0.27, 17.96], [2.86, 9.01, 18.06], [0.95, 6.86, 18.56], [2.86, 7.28, 18.88], [2.86, 5.27, 19.21], [0.95, 4.86, 19.23], [0.95, 3.04, 19.26], [2.86, 0.5, 19.8], [2.86, 7.72, 20.6], [0.95, 10.04, 20.84], [2.86, 2.55, 20.93], [0.95, 4.88, 21.17], [0.95, 1.37, 22.01], [2.86, 9.58, 22.5], [2.86, 7.79, 22.55], [0.95, 7.33, 22.54], [0.95, 5.39, 22.85], [2.86, 5.71, 23.18], [0.95, 3.58, 23.71], [0.95, 1.52, 23.85], [2.86, 1.26, 24.01], [0.95, 10.35, 24.35], [2.86, 10.07, 24.59], [2.86, 8.05, 24.52], [0.95, 5.91, 25.04], [2.86, 6.27, 25.37], [2.86, 4.31, 25.95], [0.95, 3.83, 25.55], [0.95, 2.14, 25.8], [2.86, 10.15, 26.38], [2.86, 6.93, 26.96], [0.96, 8.65, 26.84], [2.86, 10.62, 52.63], [0.96, 1.62, 52.49], [2.86, 10.65, 50.57], [0.96, 10.34, 50.61], [0.96, 8.76, 48.66], [2.86, 10.6, 48.5], [0.96, 8.82, 46.18], [2.86, 10.55, 46.02], [0.96, 8.87, 44.1], [2.86, 8.58, 44.11], [2.86, 10.55, 42.19], [0.96, 8.82, 42.03], [2.86, 10.6, 39.7], [0.96, 1.61, 39.54], [2.86, 10.65, 37.63], [0.95, 10.36, 37.64], [0.96, 8.76, 35.71], [2.86, 10.6, 35.55], [0.96, 8.83, 33.21], [2.86, 10.57, 33.06], [0.96, 8.93, 31.15], [2.86, 8.57, 31.15], [2.86, 0.03, 29.08], [0.96, 1.75, 29.11], [2.86, 3.47, 52.63], [0.96, 5.2, 52.49], [2.86, 3.5, 50.57], [0.96, 3.19, 50.61], [0.96, 1.61, 48.66], [2.86, 3.46, 48.5], [0.96, 1.67, 46.18], [2.86, 3.4, 46.02], [0.96, 1.72, 44.1], [2.86, 1.43, 44.11], [2.86, 3.4, 42.19], [0.96, 1.67, 42.03], [2.86, 3.46, 39.7], [0.96, 5.19, 39.54], [2.86, 3.51, 37.63], [0.95, 3.22, 37.64], [0.96, 1.61, 35.71], [2.86, 3.46, 35.55], [0.96, 1.67, 33.24], [2.86, 3.38, 33.08], [0.96, 1.75, 31.15], [2.86, 1.4, 31.11], [2.86, 3.45, 29.1], [0.96, 5.22, 29.15], [2.86, 7.05, 52.63], [0.96, 8.77, 52.49], [2.86, 7.08, 50.57], [0.96, 6.77, 50.61], [0.96, 5.19, 48.66], [2.86, 7.03, 48.5], [0.96, 5.24, 46.18], [2.86, 6.97, 46.02], [0.96, 5.29, 44.1], [2.86, 5.0, 44.11], [2.86, 6.98, 42.19], [0.96, 5.24, 42.03], [2.86, 7.03, 39.7], [0.96, 8.76, 39.54], [2.86, 7.08, 37.63], [0.95, 6.79, 37.64], [0.96, 5.19, 35.71], [2.86, 7.03, 35.55], [0.96, 5.24, 33.27], [2.86, 6.97, 33.08], [0.96, 5.23, 31.2], [2.86, 4.9, 31.12], [2.86, 6.86, 29.38], [0.96, 8.93, 29.05]], "largest_force_eV_per_A": 0.058}, "notes_on_the_results": {"warnings": ["PbTi₃O₇'s bare levels, and so the dipole, are those of its partly filled plane, and may be far from a real surface's. So may the line-up, where the crystals hardly bond."]}, "run_times": ["structure search with the learned potential PET-MAD and D3 (138 atoms): 331 s on 16 vCPUs (AMD EPYC).", "r²SCAN+rVV10 potentials and edges of a bulk crystal in our DFT code, 2 runs (6 to 22 atoms): 5 to 18 s each on 16 vCPUs (AMD EPYC).", "HSE06 band edges of a bulk crystal in our DFT code (22 atoms): 10 s on 60 vCPUs (AMD EPYC).", "HSE06 band edges of a bulk crystal in our DFT code (6 atoms): 12 s on 16 vCPUs (AMD EPYC).", "r²SCAN+rVV10 relaxation of a slab in our DFT code, 3 runs (66 to 138 atoms): 57 to 780 s each on 16 vCPUs (AMD EPYC, Intel Xeon).", "r²SCAN+rVV10 single point of a slab in our DFT code, 3 runs (66 to 138 atoms): 30 to 234 s each on 16 vCPUs (AMD EPYC)."]}